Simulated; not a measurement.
{"formula": "K2GeTe3O12", "space_group": "R-3m", "property": "band gap", "method": {"name": "HSE06, without phonons or spin–orbit coupling, but for the values that name the coupling", "program": "dft", "known_error": "In our tests on 31 oxides and halides of Zn, Cd, Ga, In, Ge, Sn or Sb, HSE06's gap was nearly always narrower than the measured one, by 0.55 eV on average."}, "notes": ["HSE06's band edges were sought on its k-mesh, at points where the ground state's bands lie at or near their edges, and where its own levels pointed to a narrower gap. So a place that symmetry doesn't fix is usually taken from those bands, and is only rough.", "The change that spin–orbit coupling makes to the gap is from HSE06 made self-consistent with it.", "Coordinates of k are in the reciprocal axes of the conventional cell."], "values": {"band_gap_eV": 2.69, "gap_type": "indirect", "valence_top_at": "near k = (0.28, 0, 1.41)", "conduction_bottom_at": "Γ", "least_direct_gap_eV": 2.94, "least_direct_gap_at": "Γ", "band_gap_with_spin_orbit_eV": 2.7, "least_direct_gap_with_spin_orbit_eV": 2.95}, "structure": {"cell": {"a": 7.138, "c": 16.85}, "sites": [["K", "6c", 0, 0, 0.3654], ["Ge", "3a", 0, 0, 0], ["Te", "9d", 0.5, 0, 0.5], ["O", "18h", 0.1288, 0.8712, 0.9409], ["O", "18h", 0.1317, 0.8683, 0.1953]], "relaxed_in": "r²SCAN", "starting_structure": "a guess, made by putting other elements into another crystal's structure, and relaxing or resizing it with learned potentials"}, "ground_state": {"method": "r²SCAN", "program": "dft", "energy_above_hull_meV_per_atom": 0, "band_gap_eV": 1.64, "band_gap_with_spin_orbit_eV": 1.65, "magnetic_order": "none"}, "run_times": {"this_property": ["HSE06 single point with band energies, 2 runs (18 atoms): 13 s (16 k-points, bands at 1 k-point) and 36 s (50 k-points, bands at 3 k-points) on 16 vCPUs (Intel Xeon).", "HSE06+SOC single point with band energies (18 atoms, 16 k-points, bands at 1 k-point): 3.3 min on 16 vCPUs (Intel Xeon).", "Together these used 66 vCPU-minutes."]}}